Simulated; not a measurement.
{"formula": "RbGaAs2O7", "space_group": "P-1", "property": "effective masses", "method": {"name": "r²SCAN without spin–orbit coupling or phonons, as the bare bands' conductivity masses, averaged over each edge's carriers at 300 K", "program": "The DFT code and BoltzTraP2 26.3.1", "known_error": "We have no test on bands as narrow as its holes', whose masses depend strongly on the functional, and whose real carriers often hop as small polarons, while in our tests the electrons' masses of 12 semiconductors were 8% off HSE06's."}, "notes": ["A carrier's mass is the harmonic mean over directions.", "The distance to the next band is the least at one k-point, among the states within 0.1 eV of the edge.", "Coordinates of k are in the reciprocal axes of the conventional cell.", "The remaining notes are on the crystal's structure and ground state.", "The gap in r²SCAN is typically 20 to 30% too narrow, by our tests."], "structure": {"cell": {"a": 6.347, "b": 6.434, "c": 8.316, "alpha": 96.31, "beta": 103.6, "gamma": 103.48}, "sites": [["Rb", "1a", 0, 0, 0], ["Rb", "1b", 0, 0, 0.5], ["Ga", "2i", 0.3764, 0.6868, 0.2268], ["As", "2i", 0.1761, 0.4698, 0.8123], ["As", "2i", 0.489, 0.2433, 0.3351], ["O", "2i", 0.0879, 0.6826, 0.2744], ["O", "2i", 0.218, 0.6481, 0.9842], ["O", "2i", 0.2298, 0.6255, 0.6551], ["O", "2i", 0.321, 0.3739, 0.2241], ["O", "2i", 0.3318, 0.2918, 0.8222], ["O", "2i", 0.4294, 0.9974, 0.2216], ["O", "2i", 0.4609, 0.2447, 0.529]], "relaxed_in": "r²SCAN", "starting_structure": "a guess, made by putting other elements into another crystal's structure, and relaxing or resizing it with learned potentials"}, "values": {"electron_mass_mₑ": 0.44, "electron_masses_by_direction_mₑ": {"at 15° from the normal to the ac plane": 0.42, "at 17° from [10−1]": 0.44, "at 14° from [101]": 0.48}, "electron_density_of_states_mass_mₑ": 0.44, "effective_density_of_conduction_states_at_300_K_per_cm3": 7.3e+18, "conduction_bottom_at": "Γ", "distance_to_the_next_conduction_band_eV": 1.9, "hole_mass_mₑ": 7.8, "hole_masses_by_direction_mₑ": {"at 20° from [011]": 5.8, "at 21° from b": 6.1, "at 16° from a": 20}, "hole_density_of_states_mass_mₑ": 7.7, "effective_density_of_valence_states_at_300_K_per_cm3": 5.4e+20, "valence_top_at": "zone-boundary point k = (0, 0, 0.5)", "distance_to_the_next_valence_band_eV": 0.09}, "ground_state": {"method": "r²SCAN", "program": "dft", "energy_above_hull_meV_per_atom": 0, "magnetic_order": "none"}, "run_times": {"this_property": ["r²SCAN single point with band energies, 5 runs (22 atoms, 36 k-points): from 11 s (bands at 106 k-points) to 47 s (bands at 320 k-points) on 16 vCPUs, summing to 2.1 min.", "BoltzTraP2, band interpolation and Boltzmann transport (22 atoms, 7 bands, 572 irreducible k-points): 8 s on 4 vCPUs (Intel Xeon).", "Together these used 34 vCPU-minutes."]}}